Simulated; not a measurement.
{"property": "nucleation of a metal on a surface: a small cluster, flat against heaped", "metal": "Al", "atoms": 5, "substrate": "bare GaAs(110)", "series": ["Al clusters on bare GaAs(110), by the number of atoms", "Clusters of 5 atoms on bare GaAs(110), by the metal", "Clusters of 5 Al atoms, by the substrate"], "slab": "The slab was cut from the bulk crystal, with 5 atomic layers and a bare, relaxed back. The lowest 2 are held. Its cell has 60 atoms.", "method": "Plane-wave PAW DFT, with a dipole correction, a 2×2 k-mesh shifted off Γ and 0.03 eV of Gaussian smearing, from which the energies are extrapolated to none. r²SCAN+rVV10 (cutoff 450 eV) chose the structures. PBEsol (420 eV) and rev-vdW-DF2 (420 eV) relaxed those again wherever they give a value, with no wider search. All are on r²SCAN+rVV10's lattice. In the DFT code each final energy had a search for lower electronic states with collinear spins, which doesn't try every magnetic order. There is no spin–orbit, zero-point or thermal term, and no vibrations were calculated. The free atom is in each method's lowest state, which needn't be the real atom's.", "search": "The learned potentials PET-MAD-S v1.6.0 and PET-OMat-S v1.0.0 (with D3) and a third one relaxed 490 random, grown and altered starts, and any that split or came within 4.3 Å of its periodic image was dropped. r²SCAN+rVV10 at 450 eV on a 1×1 k-mesh shifted off Γ began to relax 21 of their low structures, and went on with 5, of which 3 had the full settings. A potential also chose some of the relaxations' steps, but every structure here ends on DFT's own forces (at most 0.06 eV/Å, or 0.08 in the other relaxed methods).", "definitions": "A cluster is heaped if an atom sits on top of others, or stands over 1.2 Å above one and clearly further from the slab, so an upright one counts. Any other is called flat, and can be tilted, puckered or even three-dimensional. Either may be a saddle. One under which a bond of the slab has parted counts apart, as reacted. Reactions, alloying and defects weren't searched for. But for their difference, the energies are of the lower of flat and heaped, and a positive binding is a gain.", "known_errors": "This method missed our own marks against measurements. In r²SCAN+rVV10, dimers' binding on metals had a median error of 47% (0.09 eV; always guessing the measured median gives 34%), too strong in 6 of 14, with the right sign in 10 of 11 changes over 0.1 eV. Lone atoms' binding, nearly all on metals, had a median error of 26% (0.53 eV; always guessing the measured median gives 15%), too strong in 21 of 26, with the right sign in 48 of 62 changes over 0.1 eV. Whether the flat cluster of six is the lower gave the observed wetting in 50 of 59 pairs, and wrongly said 'wets' in 9 and 'does not wet' in 0, while guessing that metals alone are wetted gets 50. No nitride, silica or passivated face was among these. A search of twice the effort from another seed, on 25 random pairs of this sort, ended over 0.1 eV lower for 8 of 129 structures and as much higher for 1 (by at most 1.2 eV, or 11% of that one's binding against free atoms). It found 6 forms that the first hadn't, and missed 3. With a denser mesh (and a metal one layer thicker) or a wider sheet, the binding per atom of 12 clusters of four against free atoms moved by at most 0.09 eV (2%). Heaped less flat moved by at most 0.11 eV (10% of its mean size), but for one case whose new search missed the lowest heap, by 2.0 eV.", "doubts": ["Some of these results are doubtful; see the notes after them."], "note": "Its flat form's atoms differ in height by 1.4 Å, so that form isn't a level layer.", "energies_eV": {"heaped less flat, for the whole cluster (positive if flat is lower)": {"r²SCAN+rVV10": 0.74, "PBEsol": 0.7, "rev-vdW-DF2": 0.68}, "binding per atom, against lone adatoms": {"r²SCAN+rVV10": 0.7, "PBEsol": 0.56, "rev-vdW-DF2": 0.6}, "binding of the last atom, against a lone adatom": {"r²SCAN+rVV10": 0.8, "PBEsol": 0.62, "rev-vdW-DF2": 0.68}, "energy per atom over the bulk metal": {"r²SCAN+rVV10": 0.73, "PBEsol": 0.73, "rev-vdW-DF2": 0.59}, "binding per atom, against free atoms": {"r²SCAN+rVV10": 3.0, "PBEsol": 3.08, "rev-vdW-DF2": 2.76}, "binding against two clusters, of 3 and 2 atoms": {"r²SCAN+rVV10": 1.52, "PBEsol": 1.21, "rev-vdW-DF2": 1.15}}, "agreement_on_the_sign": {"heaped less flat, for the whole cluster (positive if flat is lower)": "all 3 methods agree", "binding per atom, against lone adatoms": "all 3 methods agree"}, "structures_in_r²SCAN+rVV10": {"surface_cell_ang": [[11.98, 0.0], [0.0, 11.3]], "flat": {"shape": "three-dimensional", "raised_atoms": 0, "distances_between_neighbours_ang": [2.55, 2.57, 2.59, 2.62], "each_atom's_nearest_in_the_slab_ang": ["Ga 2.74", "As 2.51, Ga 2.68", "As 2.56, Ga 2.62", "As 2.58, Ga 2.61", "As 2.54, Ga 2.59"], "heights_over_the_clean_slab's_highest_atom_but_H_ang": [2.21, 1.92, 1.03, 1.08, 0.85], "largest_move_of_a_slab_atom_but_H_ang": 0.88, "atoms'_Hirshfeld_moments_muB": [0.1, 0.1, 0.1, 0.0, 0.2], "moment_of_the_cell_muB": 1.0, "highest_filled_and_lowest_empty_level_on_the_mesh_from_the_vacuum_eV": [-4.71, -4.32], "binding_within_the_cluster_lifted_off_and_frozen_eV": 7.1, "binding_of_that_frozen_cluster_to_the_slab_eV": 7.91, "distance_to_its_periodic_image_ang": 6.5, "atoms_from_its_middle_ang": ["Al -0.03 -1.24 0.79", "Al 0.58 1.29 0.50", "Al 2.20 -1.77 -0.39", "Al -2.27 -1.68 -0.33", "Al -0.48 3.40 -0.57"], "nearest_slab_atoms_ang": ["As 1.90 1.50 -1.63", "As -1.98 1.65 -1.63", "As 1.92 -4.06 -1.53", "As -2.10 -3.95 -1.55", "Ga -0.15 5.77 -1.55", "Ga -4.01 -0.05 -1.40", "Ga 3.92 -0.13 -1.47", "Ga -0.13 -0.08 -1.69", "As -0.07 4.45 -3.68"]}, "heaped": {"shape": "three-dimensional", "raised_atoms": 1, "distances_between_neighbours_ang": [2.49, 2.57, 2.61, 2.62, 2.97, 3.15, 3.39], "each_atom's_nearest_in_the_slab_ang": ["As 2.59, Ga 2.63", "Ga 2.68, As 2.72, As 2.72", "Ga 2.78, As 2.82", "As 2.65, Ga 2.66", "Ga 4.08"], "heights_over_the_clean_slab's_highest_atom_but_H_ang": [1.16, 1.13, 2.2, 1.29, 3.27], "largest_move_of_a_slab_atom_but_H_ang": 0.9, "atoms'_Hirshfeld_moments_muB": [0.1, 0.0, 0.0, 0.1, 0.5], "moment_of_the_cell_muB": 1.0, "highest_filled_and_lowest_empty_level_on_the_mesh_from_the_vacuum_eV": [-4.45, -3.72], "binding_within_the_cluster_lifted_off_and_frozen_eV": 7.78, "binding_of_that_frozen_cluster_to_the_slab_eV": 6.5, "distance_to_its_periodic_image_ang": 6.2, "atoms_from_its_middle_ang": ["Al -1.74 -1.53 -0.65", "Al 0.59 3.39 -0.68", "Al 0.14 1.10 0.39", "Al 1.22 -1.72 -0.52", "Al -0.22 -1.25 1.46"], "nearest_slab_atoms_ang": ["As -1.52 -3.78 -1.91", "Ga -3.29 0.21 -1.87", "As 2.30 -3.73 -1.87", "Ga 0.74 0.28 -2.20", "Ga 0.46 5.80 -1.85", "As -1.25 1.85 -1.94", "As 2.52 1.99 -1.99"]}}, "lone_adatom": {"binding_against_the_free_atom_eV": {"r²SCAN+rVV10": 2.3, "PBEsol": 2.52, "rev-vdW-DF2": 2.16}, "in_r²SCAN+rVV10": {"each_atom's_nearest_in_the_slab_ang": ["Ga 2.63, As 2.80, As 2.81"], "heights_over_the_clean_slab's_highest_atom_but_H_ang": [1.06], "largest_move_of_a_slab_atom_but_H_ang": 0.63, "bader_charge_e": 0.79, "atoms'_Hirshfeld_moments_muB": [0.4], "moment_of_the_cell_muB": 1.0, "highest_filled_and_lowest_empty_level_on_the_mesh_from_the_vacuum_eV": [-4.47, -3.78]}}, "free_atom's_unpaired_electrons": {"r²SCAN+rVV10": 1.0, "PBEsol": 1.0, "rev-vdW-DF2": 1.0, "HSE06+D3(BJ)": 1.0}, "bulk_metal_cohesive_energy_eV": {"r²SCAN+rVV10": 3.74, "PBEsol": 3.81, "rev-vdW-DF2": 3.35}, "clean_slab_in_r²SCAN+rVV10": {"band_edges_from_the_vacuum_on_a_2x2_mesh_through_Gamma_eV": [-5.17, -4.16]}, "other_runs": "Those of the lone adatom, the clean slab and the other references are in this pair's record of two atoms, and each smaller cluster's in its own.", "notes_on_the_results": {"doubts": ["Under the heaped cluster of 4, a slab atom over 4.5 Å away moved by 1.3 Å, so its energy may include a change of the surface itself.", "The program questioned the state or energy of the heaped cluster of 4 in HSE06+D3(BJ) (dispersion_reference_change) and the flat cluster in rev-vdW-DF2 (unconfirmed_state)."]}, "run_times": ["relaxations with a learned potential, and not DFT, 5 runs (65 atoms): 1 to 16 s each on one shared H100.", "search for a cluster's structures on the learned potential PET-MAD-S v1.6.0 (65 atoms): 323 s on 8 vCPUs (AMD EPYC).", "search for a cluster's structures on the learned potential PET-OMat-S v1.0.0 (65 atoms): 426 s on 8 vCPUs (AMD EPYC).", "r²SCAN+rVV10 points of a first look at a cluster, in the DFT code, 11 runs (65 atoms): 94 to 426 s each on 8 vCPUs (AMD EPYC, AMD EPYC 9755, Intel Xeon).", "r²SCAN+rVV10 points of a first look at a cluster (first steps chosen on PET-MAD-S v1.6.0, corrected to them), in the DFT code, 7 runs (65 atoms): 142 to 336 s each on 8 vCPUs (AMD EPYC, AMD EPYC 9755, Intel Xeon).", "r²SCAN+rVV10 points of a first look at a cluster (first steps chosen on PET-OMat-S v1.0.0, corrected to them), in the DFT code, 3 runs (65 atoms): 184 to 351 s each on 8 vCPUs (AMD EPYC 9755, Intel Xeon).", "r²SCAN+rVV10 points that relax a cluster (first steps chosen on PET-OMat-S v1.0.0, corrected to them), in the DFT code, 2 runs (65 atoms): 135 to 235 s each on 8 vCPUs (Intel Xeon).", "r²SCAN+rVV10 points that relax a cluster, in the DFT code, 3 runs (65 atoms): 86 to 163 s each on 8 vCPUs (AMD EPYC, AMD EPYC 9755, Intel Xeon).", "r²SCAN+rVV10 points that relax a cluster, with the search for lower states (first steps chosen on PET-OMat-S v1.0.0, corrected to them), in the DFT code, 2 runs (65 atoms): 531 to 666 s each on 16 vCPUs (AMD EPYC, Intel Xeon 6975P-C).", "r²SCAN+rVV10 points that relax a cluster, with the search for lower states, in the DFT code (65 atoms): 190 s on 16 vCPUs (AMD EPYC).", "PBEsol points that relax a cluster, with the search for lower states (first steps chosen on PET-OMat-S v1.0.0, corrected to them), in the DFT code (65 atoms): 348 s on 16 vCPUs (Intel Xeon 6975P-C).", "rev-vdW-DF2 points that relax a cluster, with the search for lower states (first steps chosen on PET-OMat-S v1.0.0, corrected to them), in the DFT code (65 atoms): 563 s on 16 vCPUs (AMD EPYC).", "r²SCAN+rVV10 single points of a cluster lifted off its slab, with the search for lower states, in the DFT code, 2 runs (5 atoms): 89 to 118 s each on 8 vCPUs (AMD EPYC).", "PBEsol points that relax a cluster, with the search for lower states, in the DFT code (65 atoms): 344 s on 16 vCPUs (Intel Xeon).", "rev-vdW-DF2 points that relax a cluster, with the search for lower states, in the DFT code (65 atoms): 551 s on 16 vCPUs (Intel Xeon)."]}